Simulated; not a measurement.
{"formula": "K3AsO3Se", "space_group": "P2_1/m", "property": "band gap", "method": {"name": "HSE06, without phonons or spin–orbit coupling, but for the values that name the coupling", "program": "dft", "known_error": "In our tests on crystals other than halides to which it gave 4 to 6 eV, HSE06 missed 14 measured band gaps by 0.4 eV on average, nearly always too narrow, and 28 edges of absorption by as much, either way."}, "notes": ["Coordinates of k are in the reciprocal axes of the conventional cell."], "structure": {"cell": {"a": 6.854, "b": 5.938, "c": 8.955, "beta": 104.73}, "sites": [["K", "2e", 0.1766, 0.25, 0.0317], ["K", "2e", 0.2778, 0.25, 0.4822], ["K", "2e", 0.7476, 0.25, 0.2399], ["As", "2e", 0.8057, 0.25, 0.7103], ["O", "2e", 0.6941, 0.25, 0.519], ["O", "4f", 0.052, 0.5168, 0.2381], ["Se", "2e", 0.5566, 0.25, 0.8479]], "relaxed_in": "r²SCAN", "starting_structure": "a guess, made by putting other elements into another crystal's structure, and relaxing or resizing it with learned potentials"}, "values": {"band_gap_eV": 4.02, "gap_type": "indirect", "valence_top_at": "zone-boundary point k = (0, 0, 0.5)", "conduction_bottom_at": "Γ", "least_direct_gap_eV": 4.06, "least_direct_gap_at": "Γ", "band_gap_with_spin_orbit_eV": 4.0}, "ground_state": {"method": "r²SCAN", "program": "dft", "energy_above_hull_meV_per_atom": 0, "band_gap_eV": 3.35, "magnetic_order": "none"}, "notes_on_the_results": {"notes": ["The gap with spin–orbit coupling is HSE06's, less the 0.02 eV that the coupling takes from the gap in r²SCAN on this structure."]}, "run_times": {"this_property": ["HSE06 single point with band energies (16 atoms, 18 k-points, bands at 6 k-points): 31 s on 16 vCPUs (Intel Xeon).", "r²SCAN+SOC single point with band energies (16 atoms, 36 k-points, with a search for the band edges over many further k-points): 24 s on 16 vCPUs (Intel Xeon).", "Together these used 15 vCPU-minutes.", "Of these, the runs added for a study of the band edges with spin–orbit coupling (methods run: r²SCAN+SOC) used 6.4 vCPU-minutes.", "A calculation may also rest on runs that weren't added for it."]}}